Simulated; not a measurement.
{"property": "energy of slip along a plane", "host": "Pt", "host_structure": "fcc", "slip": "slip by 1/6[1 1 -2] on (1 1 1), beside an intrinsic fault, as in twinning", "series": ["The slip by 1/6[1 1 -2] on (1 1 1), beside an intrinsic fault, as in twinning in fcc crystals", "Slip in fcc Pt"], "definition": "It's the generalised stacking-fault energy: the excess over the perfect crystal, for each unit of area, as the crystal above a plane slips on that below. Its highest value is the unstable fault energy, and isn't a dislocation's Peierls barrier. On the straight path the atoms and the cell relax only along the normal. No atom relaxes along the vector, and the plane keeps its smallest cell, so a lower route may exist.", "method": "r²SCAN, with plane waves and PAW, in a leaning periodic cell of 10 atoms with no vacuum, and one slip plane in its 23 Å. The learned potential PET-MAD mapped 77 shifts, up to 0.6 Å to either side of the straight path. It found no route over 4% lower, and r²SCAN's top fell by under 2% when it was shaken and freed sideways. The plane waves faded out smoothly about a cutoff of 570 eV, with Gaussian smearing of 0.2 eV, and energies are taken to zero width. It was relaxed on 16×16×2 k-points, and its energy is on 31×31×4. The DFT code's search for lower electronic states ran on each final structure, and included magnetic ones. PBEsol, RPBE and LDA repeated the highest points and the end as single points on r²SCAN's structures, at 330, 330 and 330 eV. The structures were scaled by 0.994 for PBEsol, 1.013 for RPBE and 0.988 for LDA, which brings the pure host to that functional's own volume. There is no spin–orbit coupling, and no vibration or temperature. Neighbours are listed out to 3.40 Å, or to 1.22 times the nearest one's distance if that is more.", "known_errors": "The energy of slip hasn't been checked against measurements. Cells half as long again moved six curves' tops by 0.3% on average. A search on a wider grid, with about four times the points, found no lower unbroken path for any of 20 curves drawn at random.", "geometry_r2SCAN": {"vector_in_the_printed_cells_ang": [1.394, 0.805, 0.0], "its_length_ang": 1.609, "gap_between_the_atomic_planes_ang": 2.276}, "straight_path": {"highest_energy_mJ_per_m2": {"r2SCAN": 416, "PBEsol": 438, "RPBE": 366, "LDA": 453}, "agreement": "The methods agree on the sign. They span 87, or 21% of their mean size.", "its_share_of_the_vector": 0.5, "steepest_slope_r2SCAN_GPa": 1.81, "curve_r2SCAN": {"share_of_the_vector": [0.0, 0.1, 0.2, 0.3, 0.4, 0.5, 0.6, 0.7, 0.8, 0.9, 1.0], "energy_mJ_per_m2": [336, 349, 376, 398, 412, 416, 413, 401, 379, 353, 338], "restoring_stress_GPa": [0.0, 1.63, 1.82, 1.3, 0.65, 0.04, -0.58, -1.25, -1.8, -1.65, 0.0], "expansion_along_the_normal_ang": [0.07, 0.09, 0.11, 0.13, 0.15, 0.15, 0.15, 0.13, 0.11, 0.09, 0.08], "shortest_distance_across_the_plane_ang": ["Pt–Pt 2.81", "Pt–Pt 2.77", "Pt–Pt 2.75", "Pt–Pt 2.74", "Pt–Pt 2.73", "Pt–Pt 2.73", "Pt–Pt 2.73", "Pt–Pt 2.74", "Pt–Pt 2.75", "Pt–Pt 2.77", "Pt–Pt 2.81"]}, "at_the_highest_point_r2SCAN": {"on_the_coarser_mesh_mJ_per_m2": 406, "nearest_inequivalent_atoms": [{"element": "Pt", "height_ang": -3.49, "neighbours_ang": "6 Pt at 2.787, 3 Pt at 2.809, 3 Pt at 2.824", "bader_charge_e": -0.01}, {"element": "Pt", "height_ang": -1.17, "neighbours_ang": "2 Pt at 2.730, 6 Pt at 2.787, 3 Pt at 2.824, 2 Pt at 3.367", "bader_charge_e": 0.0}, {"element": "Pt", "height_ang": 1.17, "neighbours_ang": "2 Pt at 2.730, 6 Pt at 2.787, 3 Pt at 2.801, 2 Pt at 3.367", "bader_charge_e": 0.0}, {"element": "Pt", "height_ang": 3.47, "neighbours_ang": "9 Pt at 2.786, 3 Pt at 2.801", "bader_charge_e": 0.0}], "cell_ang": [[2.787, 0.0, 0.0], [1.394, 2.414, 0.0], [-0.697, -0.402, 22.908]], "atoms_ang": ["Pt 1.394 0.805 1.056", "Pt 2.787 1.609 3.330", "Pt 0.000 0.000 5.600", "Pt 1.394 0.805 7.903", "Pt 0.000 0.000 10.224", "Pt 2.090 1.207 12.571", "Pt 3.484 2.011 14.863", "Pt 0.697 0.402 17.137", "Pt 2.090 1.207 19.412", "Pt 3.484 2.011 21.688"]}}, "energy_at_the_straight_path's_end_mJ_per_m2": {"r2SCAN": 338, "PBEsol": 324, "RPBE": 282, "LDA": 338}, "perfect_crystal_r2SCAN": {"space_group": "Fm-3m (225)", "unstrained_cell_to_which_the_indices_refer": {"a_ang": 3.942, "b_ang": 3.942, "c_ang": 3.942, "alpha": 90.0, "beta": 90.0, "gamma": 90.0}, "bulk_modulus_at_fixed_shape_and_sites_GPa": 271, "atoms": [{"element": "Pt", "neighbours_ang": "12 Pt at 2.787", "bader_charge_e": 0.0}]}, "run_times": ["r²SCAN relaxation of the perfect crystal, in the DFT code (1 atoms): 16 s on 8 vCPUs (AMD EPYC).", "a search of paths of slip on the learned potential PET-MAD (6 atoms): 19 s on 16 vCPUs (AMD EPYC).", "r²SCAN single points of the perfect crystal, in the DFT code (10 atoms): 277 s on 8 vCPUs (AMD EPYC).", "r²SCAN relaxations and single points along a slip, in the DFT code (10 atoms): 3,359 s on 16 vCPUs (AMD EPYC).", "r²SCAN relaxations and single points along a slip, in the DFT code, in which at least one calculation stopped for want of memory (10 atoms): 1,017 s on 16 vCPUs (Intel Xeon 6975P-C).", "PBEsol search for the perfect crystal's volume, in the DFT code (1 atoms): 5 s on 8 vCPUs (AMD EPYC).", "PBEsol single points on r²SCAN's structures, in the DFT code (10 atoms): 383 s on 16 vCPUs (Intel Xeon Platinum 8259CL).", "RPBE search for the perfect crystal's volume, in the DFT code (1 atoms): 5 s on 8 vCPUs (AMD EPYC).", "RPBE single points on r²SCAN's structures, in the DFT code (10 atoms): 320 s on 16 vCPUs (Intel Xeon).", "LDA search for the perfect crystal's volume, in the DFT code (1 atoms): 4 s on 8 vCPUs (AMD EPYC).", "LDA single points on r²SCAN's structures, in the DFT code (10 atoms): 199 s on 16 vCPUs (Intel Xeon)."]}